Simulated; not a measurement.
{"material": "Pnma CaH₂(011) on Ia-3 La₂O₃(110)", "family": "junctions of semiconductors and insulators", "design": {"substrate": "La2O3 Ia-3", "film": "CaH2", "fit": 1}, "method": "One abrupt interface between two stoichiometric slabs in vacuum, at 0 K, with the film strained to the substrate. Indices are on the axes of each space group's standard setting. Each crystal was relaxed beforehand in r²SCAN+rVV10 in VASP. The learned potential PET-MAD ranked its faces and endings, and with D3 chose the arrangement, and but for magnetic metals and some other magnets set the film's thinning and inner displacements and each slab's far face, which DFT holds as they are. r²SCAN+rVV10 in our DFT code (PAW, 480 eV, dipole correction) relaxed up to 6 Å on each side of the interface, and the same atoms of each slab alone, for up to three pairs of endings. The values are those of the pair with the highest work of separation less the cost of its two cuts, which is the potential's less what the bare slabs gain in DFT. Band edges are those of the unstrained bulk crystals in HSE06, plus any spin–orbit shift from r²SCAN in VASP, lined up by the atoms' potentials in each slab's middle, and followed to the interface along any field there.", "check_against_measurements": {"summary": "The valence offsets were compared with published measurements on 103 pairs, whatever face was measured, and the conduction offsets on 40, many of them derived from measured gaps. They were 0.91 and 0.93 eV off (root mean square). Half of the valence offsets were within 0.38 eV, but 19 missed by over 1 eV, and the worst by 3.9 eV. Sorted afterwards, those with a face that is said to be made neutral by a partly filled plane, or with a warning of a field, did no better than predicting no change, and those with a gap of over 6 eV were about 1.2 eV off. The work and the dipole are unchecked. About a fifth of the library was added after this comparison: most of its magnets, ordered alloys and semimetals, every crystal of over 24 atoms, and those with Pr, Nd or a noble gas.", "properties": {"valence offset": {"bar": "missed, with a mean error in a change of 0.92 eV, against a bar of 0.35 and 1.76 for predicting no change", "least_change_taken_as_resolved": "0.95 eV"}, "conduction offset": {"bar": "missed, with a mean error in a change of 0.70 eV, against a bar of 0.35 and 1.42 for predicting no change", "least_change_taken_as_resolved": "0.95 eV"}}}, "warnings": ["Only those faces of La₂O₃ that have small cells were tried, so it may have one of lower energy.", "Nothing tests how far the two crystals would react in time, or whether this interface could be grown. Other faces, endings or oxygen contents can give very different values."], "caution": "Some of these results are doubtful; see the notes after them.", "substrate": {"formula": "La2O3", "space_group": "Ia-3", "lattice_lengths_A": [11.335, 11.335, 11.335], "face": "(110)", "cells_in_the_ending": 1, "outer_planes_before_relaxing": "La₃O₄, LaO₂ at 0.4 Å, LaO₃ at 2.0 Å, La₃O₃ at 2.4 Å", "on_the_relaxed_bare_face": "each element's outermost atom lies at a depth of 0.0 Å for La and 0.0 Å for O", "hse06_gap_eV": 4.91, "r2scan_rvv10_gap_without_spin_orbit_coupling_eV": 3.78, "spin_orbit_coupling_included": true, "bare_ionisation_energy_eV": 5.04, "bare_electron_affinity_eV": 0.13}, "film": {"formula": "CaH2", "space_group": "Pnma", "lattice_lengths_A": [5.885, 3.543, 6.763], "face": "(011)", "cells_in_the_ending": 1, "outer_planes_before_relaxing": "H₂, Ca₂H₂ at 0.8 Å, Ca₂H₂ at 1.8 Å, H₂ at 2.7 Å", "on_the_relaxed_bare_face": "each element's outermost atom lies at a depth of 0.0 Å for H and 0.8 Å for Ca", "note": "The lattice lengths are the unstrained crystal's, and the bare levels the strained film's.", "hse06_gap_eV": 4.13, "r2scan_rvv10_gap_without_spin_orbit_coupling_eV": 3.54, "spin_orbit_coupling_included": false, "bare_ionisation_energy_eV": 5.71, "bare_electron_affinity_eV": 1.58}, "fit": "2 cells of CaH₂(011) on 1 of La₂O₃(110), with [11-1] along [1-1-1], in 90.8 Å² and 244 atoms; the film is strained by +5.0% and −3.7% in the plane and −0.3% along its normal", "values": {"valence_offset_eV": 0.99, "conduction_offset_eV": 0.21, "work_of_separation_J_per_m2": 1.37, "shortest_distance_across_A": 2.27, "interface_dipole_eV": 1.67, "alignment": "staggered (type II), with the lower conduction edge in La₂O₃ and the higher valence edge in CaH₂"}, "standard_errors": {}, "definitions": {"valence_offset_eV": "The film's valence edge less the substrate's.", "conduction_offset_eV": "The film's conduction edge less the substrate's.", "work_of_separation_J_per_m2": "The energy to part the interface into two relaxed slabs, with the film still strained.", "shortest_distance_across_A": "The shortest distance between an atom of the substrate and one of the film.", "interface_dipole_eV": "How far joining raises the film's levels against the substrate's, from where a common vacuum level puts them."}, "search": ["the learned potential PET-MAD, with D3's dispersion, relaxed 32 placings of 2 pairs of endings, and has a work of separation of 1.37 J/m² for this one", "La₂O₃ ends, before relaxing and in one cell of its face, in La₃O₄, LaO₂ at 0.4 Å, LaO₃ at 2.0 Å, La₃O₃ at 2.4 Å", "CaH₂ ends, before relaxing and in one cell of its face, in H₂, Ca₂H₂ at 0.8 Å, Ca₂H₂ at 1.8 Å, H₂ at 2.7 Å"], "other_endings": ["in the same DFT with La₂O₃ ending in LaO₃, La₃O₃ at 0.4 Å, La₃O₄ at 2.2 Å, LaO₂ at 2.5 Å, which ranks 0.13 J/m² behind: valence offset +1.41 eV, conduction offset +0.63 eV, dipole +1.95 eV and work of separation 1.23 J/m², with a bare ionisation energy of 5.17 eV for La₂O₃ and Ca–O nearest across (its joined cell's furthest atom, of Ca, moved 0.68 Å)"], "bonding": "shortest distance across 2.27 Å (Ca–O, the film's atom first); contacts within 1.17 times their covalent radii and 0.7 Å of both atoms' shortest: Ca–O 6.6 per nm² at 2.27–2.36 Å, H–La 6.6 per nm² at 2.32–2.61 Å", "structure": {"cell_A": [[9.816, 0.0, 0.0], [-3.272, 9.255, 0.0], [0.0, 0.0, 51.2]], "symbols": "O La O O La La O O La O La O O O La La O O O La O La O O La La O O La O La O O O La La O O O La O La O O La La O O La O La O O O La La O O O La O La O O La La O O La O La O O O La La O O O La O La O O La La O O La O La O O O La La O O O La H H H H Ca Ca Ca Ca H H H H H H H H Ca Ca Ca Ca H H H H H H H H Ca Ca Ca Ca H H H H H H H H Ca Ca Ca Ca H H H H H H H H Ca Ca Ca Ca H H H H H H H H Ca Ca Ca Ca H H H H H H H H Ca Ca Ca Ca H H H H H H H H Ca Ca Ca Ca H H H H H H H H Ca Ca Ca Ca H H H H H H H H Ca Ca Ca Ca H H H H H H H H Ca Ca Ca Ca H H H H H H H H Ca Ca Ca Ca H H H H", "substrate_atoms": 100, "positions_from_the_learned_potential_A": [[0.89, 4.56, 6.7], [4.71, 0.27, 6.76], [4.1, 2.51, 6.77], [7.11, 6.4, 6.91], [1.66, 2.4, 6.99], [4.95, 6.99, 6.97], [2.65, 7.5, 6.98], [-0.66, 2.12, 7.24], [-1.37, 4.48, 7.15], [2.57, 0.05, 7.32], [1.82, 5.77, 8.48], [5.63, 8.33, 8.65], [5.63, 0.94, 8.73], [4.32, 5.66, 8.69], [4.75, 3.27, 8.87], [-1.8, 7.83, 8.77], [7.13, 3.61, 8.96], [2.26, 3.37, 9.01], [-0.55, 5.78, 8.97], [8.03, 1.32, 9.08], [-0.79, 9.17, 10.56], [4.72, 7.08, 10.66], [2.24, 6.9, 10.63], [-0.53, 2.46, 10.79], [-1.62, 4.64, 10.87], [4.9, 0.01, 10.87], [7.09, 6.81, 10.92], [4.31, 2.36, 11.08], [1.83, 2.19, 11.08], [7.34, 0.05, 11.16], [-1.45, 7.97, 12.62], [7.1, 3.46, 12.69], [4.31, 5.95, 12.7], [-0.55, 5.64, 12.78], [1.82, 6.05, 12.85], [8.37, 1.42, 12.85], [2.23, 3.67, 12.91], [0.9, 8.36, 12.99], [0.9, 0.9, 13.0], [4.72, 3.6, 13.07], [4.17, 9.25, 14.55], [7.99, 4.76, 14.62], [-2.49, 7.17, 14.64], [4.06, 2.02, 14.76], [4.91, 6.94, 14.85], [1.64, 2.31, 14.85], [-0.78, 2.61, 14.94], [2.49, 6.72, 15.06], [1.82, 9.12, 15.08], [5.65, 4.64, 15.15], [8.37, 1.02, 16.62], [2.38, 3.73, 16.7], [-0.9, 5.52, 16.71], [1.04, 0.95, 16.79], [-1.82, 7.83, 16.85], [4.72, 3.21, 16.85], [0.55, 8.24, 16.92], [5.5, 7.94, 17.0], [5.99, 1.17, 17.01], [1.45, 5.92, 17.08], [5.76, 4.56, 18.56], [1.45, 2.45, 18.63], [8.77, 2.27, 18.65], [2.72, 7.07, 18.77], [4.91, 0.0, 18.86], [-1.64, 4.63, 18.86], [3.82, 2.18, 18.95], [-2.23, 6.98, 19.07], [5.09, 6.81, 19.09], [0.78, 4.7, 19.16], [5.09, 3.35, 20.63], [0.56, 8.09, 20.69], [1.04, 1.33, 20.71], [6.0, 1.0, 20.81], [8.35, 1.41, 20.84], [1.82, 6.05, 20.85], [5.51, 8.33, 20.88], [7.43, 3.74, 20.99], [4.16, 5.52, 20.99], [-1.8, 8.26, 21.02], [0.93, 4.62, 22.58], [4.75, 0.12, 22.67], [4.08, 2.53, 22.66], [7.36, 6.69, 22.73], [1.65, 2.32, 22.87], [4.89, 6.97, 22.83], [2.46, 7.21, 22.94], [9.02, 2.04, 23.09], [-1.46, 4.51, 23.08], [2.4, 0.03, 23.14], [1.82, 5.61, 24.6], [5.65, 8.26, 24.72], [5.73, 0.88, 24.74], [4.33, 5.55, 24.59], [4.76, 3.27, 24.79], [-1.79, 7.86, 24.72], [7.15, 3.63, 24.86], [2.23, 3.29, 24.96], [-0.56, 5.81, 24.97], [7.99, 1.25, 25.02], [3.73, 3.48, 44.5], [1.53, 7.3, 44.49], [4.34, 8.2, 43.97], [7.1, 5.15, 43.96], [5.88, 3.23, 43.71], [2.48, 5.37, 43.71], [5.84, 6.77, 42.98], [2.41, 8.86, 42.98], [0.43, 6.0, 42.82], [4.6, 4.95, 42.82], [-1.96, 6.93, 41.91], [2.93, 6.89, 41.91], [2.23, 4.15, 41.59], [6.94, 3.87, 41.59], [6.14, 0.07, 40.79], [5.55, 6.17, 40.79], [4.41, 4.24, 40.63], [1.04, 6.41, 40.63], [4.17, 7.72, 39.85], [7.5, 5.48, 39.85], [5.68, 2.55, 39.65], [3.05, 5.78, 39.65], [6.34, 7.81, 38.9], [1.6, 8.03, 38.89], [0.75, 5.16, 38.46], [5.5, 4.93, 38.46], [-1.84, 5.77, 37.68], [4.05, 7.16, 37.67], [2.96, 5.2, 37.51], [-0.35, 7.47, 37.51], [2.73, 8.76, 36.71], [6.04, 6.5, 36.72], [4.25, 3.56, 36.55], [1.64, 6.8, 36.55], [4.93, 8.8, 35.77], [6.73, 4.4, 35.77], [-0.65, 6.16, 35.33], [4.09, 5.93, 35.33], [6.57, 6.77, 34.55], [2.64, 8.16, 34.54], [1.55, 6.2, 34.38], [4.78, 3.83, 34.38], [4.59, 0.5, 33.59], [4.63, 7.49, 33.59], [2.84, 4.55, 33.42], [0.23, 7.79, 33.43], [6.8, 0.54, 32.64], [5.33, 5.4, 32.64], [4.48, 2.53, 32.2], [2.68, 6.92, 32.21], [5.16, 7.76, 31.42], [1.22, 9.13, 31.43], [0.1, 7.2, 31.28], [3.39, 4.82, 31.31], [6.42, 6.15, 30.32], [3.19, 8.5, 30.52], [1.42, 5.57, 30.34], [5.37, 4.17, 30.33], [5.47, 1.47, 29.63], [3.94, 6.4, 29.61], [2.99, 3.57, 29.22], [1.45, 7.95, 28.99], [4.15, 8.89, 27.21], [6.21, 5.22, 27.84], [5.17, 3.37, 28.3], [2.16, 5.85, 28.32], [4.98, 6.81, 26.43], [5.13, 0.16, 26.89], [-0.06, 8.42, 26.33], [3.67, 4.72, 27.04], [7.36, 6.89, 26.78], [2.54, 7.09, 26.5], [-2.81, 8.11, 44.5], [8.07, 2.68, 44.49], [1.07, 3.57, 43.97], [3.83, 0.53, 43.96], [-0.67, 7.85, 43.71], [9.03, 0.74, 43.71], [2.56, 2.14, 42.98], [-0.86, 4.23, 42.98], [6.98, 1.37, 42.82], [1.33, 0.32, 42.82], [4.59, 2.3, 41.91], [-0.34, 2.26, 41.91], [5.5, 8.78, 41.59], [0.39, 8.5, 41.59], [-0.4, 4.7, 40.79], [2.27, 1.55, 40.79], [-2.13, 8.87, 40.63], [7.59, 1.78, 40.63], [0.9, 3.09, 39.85], [4.22, 0.86, 39.85], [-0.87, 7.18, 39.65], [-0.22, 1.16, 39.65], [3.07, 3.18, 38.9], [8.14, 3.4, 38.89], [7.3, 0.54, 38.46], [2.22, 0.3, 38.46], [4.71, 1.15, 37.68], [0.78, 2.54, 37.67], [9.51, 0.57, 37.51], [6.19, 2.84, 37.51], [-0.54, 4.13, 36.71], [2.77, 1.87, 36.72], [-2.29, 8.18, 36.55], [8.18, 2.17, 36.55], [1.66, 4.17, 35.77], [0.19, 9.03, 35.77], [5.89, 1.53, 35.33], [0.81, 1.3, 35.33], [3.3, 2.14, 34.55], [-0.63, 3.53, 34.54], [8.1, 1.57, 34.38], [-1.76, 8.46, 34.38], [7.86, 5.13, 33.59], [1.36, 2.86, 33.59], [6.11, 9.18, 33.42], [6.77, 3.17, 33.43], [0.25, 5.17, 32.64], [2.05, 0.77, 32.64], [-2.06, 7.16, 32.2], [-0.6, 2.29, 32.21], [1.86, 3.14, 31.43], [7.8, 4.59, 31.38], [6.73, 2.59, 31.28], [0.11, 0.2, 31.28], [3.17, 1.5, 30.48], [-0.05, 3.9, 30.37], [7.95, 0.86, 30.35], [-1.17, 8.82, 30.35], [-1.15, 6.27, 29.45], [0.66, 1.79, 29.48], [6.34, 8.3, 29.2], [7.88, 3.24, 29.18], [0.59, 4.37, 27.87], [3.06, 0.95, 28.32], [-1.36, 8.31, 28.22], [8.59, 1.2, 28.29], [1.87, 2.52, 27.07], [-1.6, 4.65, 26.68], [6.7, 2.02, 27.12], [0.69, 0.46, 26.77], [4.13, 2.19, 26.74], [-0.57, 2.58, 26.62]], "relaxed_positions_A": [[0.89, 4.56, 6.7], [4.71, 0.27, 6.76], [4.1, 2.51, 6.77], [7.11, 6.4, 6.91], [1.66, 2.4, 6.99], [4.95, 6.99, 6.97], [2.65, 7.5, 6.98], [-0.66, 2.12, 7.24], [-1.37, 4.48, 7.15], [2.57, 0.05, 7.32], [1.82, 5.77, 8.48], [5.63, 8.33, 8.65], [5.63, 0.94, 8.73], [4.32, 5.66, 8.69], [4.75, 3.27, 8.87], [-1.8, 7.83, 8.77], [7.13, 3.61, 8.96], [2.26, 3.37, 9.01], [-0.55, 5.78, 8.97], [8.03, 1.32, 9.08], [-0.79, 9.17, 10.56], [4.72, 7.08, 10.66], [2.24, 6.9, 10.63], [-0.53, 2.46, 10.79], [-1.62, 4.64, 10.87], [4.9, 0.01, 10.87], [7.09, 6.81, 10.92], [4.31, 2.36, 11.08], [1.83, 2.19, 11.08], [7.34, 0.05, 11.16], [-1.45, 7.97, 12.62], [7.1, 3.46, 12.69], [4.31, 5.95, 12.7], [-0.55, 5.64, 12.78], [1.82, 6.05, 12.85], [8.37, 1.42, 12.85], [2.23, 3.67, 12.91], [0.9, 8.36, 12.99], [0.9, 0.9, 13.0], [4.72, 3.6, 13.07], [4.17, 9.25, 14.55], [7.99, 4.76, 14.62], [-2.49, 7.17, 14.64], [4.06, 2.02, 14.76], [4.91, 6.94, 14.85], [1.64, 2.31, 14.85], [-0.78, 2.61, 14.94], [2.49, 6.72, 15.06], [1.82, 9.12, 15.08], [5.65, 4.64, 15.15], [8.37, 1.02, 16.62], [2.38, 3.73, 16.7], [-0.9, 5.52, 16.71], [1.04, 0.95, 16.79], [-1.82, 7.83, 16.85], [4.72, 3.21, 16.85], [0.55, 8.24, 16.92], [5.5, 7.94, 17.0], [5.99, 1.17, 17.01], [1.45, 5.92, 17.08], [5.76, 4.56, 18.56], [1.45, 2.45, 18.63], [8.77, 2.27, 18.65], [2.72, 7.07, 18.77], [4.91, 0.0, 18.86], [-1.64, 4.63, 18.86], [3.82, 2.18, 18.95], [-2.23, 6.98, 19.07], [5.09, 6.81, 19.09], [0.78, 4.7, 19.16], [5.1, 3.34, 20.63], [0.56, 8.09, 20.7], [1.04, 1.33, 20.71], [6.0, 1.01, 20.81], [8.36, 1.43, 20.85], [1.82, 6.05, 20.86], [5.51, 8.33, 20.88], [7.44, 3.74, 21.0], [4.16, 5.53, 21.0], [-1.81, 8.25, 21.04], [0.93, 4.62, 22.6], [4.75, 0.12, 22.68], [4.09, 2.54, 22.67], [7.36, 6.69, 22.76], [1.65, 2.32, 22.88], [4.89, 6.97, 22.85], [2.45, 7.21, 22.95], [9.02, 2.04, 23.1], [-1.45, 4.51, 23.1], [2.39, 0.03, 23.15], [1.83, 5.6, 24.63], [5.64, 8.26, 24.74], [5.75, 0.87, 24.74], [4.34, 5.55, 24.6], [4.76, 3.26, 24.81], [-1.8, 7.86, 24.75], [7.15, 3.63, 24.88], [2.23, 3.28, 24.98], [-0.56, 5.81, 24.99], [8.0, 1.25, 25.04], [3.72, 3.49, 44.52], [1.51, 7.31, 44.52], [4.33, 8.2, 43.99], [7.08, 5.16, 43.99], [5.86, 3.23, 43.74], [2.47, 5.38, 43.74], [5.82, 6.77, 43.01], [2.39, 8.86, 43.01], [0.42, 6.0, 42.85], [4.58, 4.95, 42.84], [-1.98, 6.94, 41.94], [2.91, 6.9, 41.94], [2.21, 4.16, 41.62], [6.92, 3.88, 41.62], [6.12, 0.08, 40.82], [5.53, 6.18, 40.82], [4.4, 4.24, 40.66], [1.03, 6.42, 40.66], [4.15, 7.73, 39.88], [7.48, 5.49, 39.88], [5.66, 2.56, 39.68], [3.03, 5.79, 39.67], [6.32, 7.81, 38.92], [1.58, 8.04, 38.92], [0.74, 5.17, 38.49], [5.48, 4.94, 38.49], [-1.86, 5.78, 37.7], [4.03, 7.17, 37.7], [2.94, 5.21, 37.54], [-0.37, 7.47, 37.54], [2.71, 8.77, 36.74], [6.02, 6.5, 36.74], [4.23, 3.56, 36.58], [1.62, 6.8, 36.58], [4.92, 8.81, 35.79], [6.72, 4.41, 35.79], [-0.67, 6.17, 35.36], [4.07, 5.93, 35.36], [6.55, 6.78, 34.57], [2.62, 8.17, 34.57], [1.53, 6.21, 34.41], [4.77, 3.84, 34.41], [4.57, 0.51, 33.61], [4.61, 7.5, 33.61], [2.82, 4.56, 33.45], [0.21, 7.8, 33.45], [6.78, 0.55, 32.67], [5.31, 5.4, 32.66], [4.46, 2.54, 32.23], [2.66, 6.93, 32.23], [5.15, 7.75, 31.44], [1.22, 9.13, 31.45], [0.09, 7.2, 31.31], [3.38, 4.82, 31.34], [6.43, 6.14, 30.31], [3.19, 8.5, 30.54], [1.41, 5.58, 30.37], [5.37, 4.18, 30.37], [5.47, 1.47, 29.66], [3.96, 6.4, 29.62], [3.0, 3.58, 29.26], [1.42, 7.94, 29.03], [4.13, 8.88, 27.3], [6.2, 5.2, 27.84], [5.16, 3.37, 28.34], [2.16, 5.87, 28.35], [4.96, 6.82, 26.44], [5.13, 0.15, 26.91], [-0.06, 8.43, 26.36], [3.64, 4.7, 27.08], [7.35, 6.9, 26.82], [2.53, 7.11, 26.52], [-2.83, 8.12, 44.52], [8.05, 2.68, 44.52], [1.05, 3.58, 43.99], [3.81, 0.53, 43.99], [-0.68, 7.86, 43.74], [9.01, 0.75, 43.74], [2.55, 2.14, 43.01], [-0.88, 4.24, 43.01], [6.96, 1.38, 42.85], [1.31, 0.33, 42.84], [4.57, 2.31, 41.94], [-0.36, 2.27, 41.94], [5.48, 8.79, 41.62], [0.38, 8.51, 41.62], [-0.42, 4.71, 40.82], [2.26, 1.55, 40.82], [-2.15, 8.87, 40.66], [7.57, 1.79, 40.66], [0.88, 3.1, 39.88], [4.2, 0.86, 39.88], [-0.89, 7.19, 39.68], [-0.24, 1.16, 39.67], [3.05, 3.19, 38.92], [8.13, 3.41, 38.92], [7.28, 0.54, 38.49], [2.2, 0.31, 38.49], [4.69, 1.15, 37.7], [0.76, 2.54, 37.7], [9.49, 0.58, 37.54], [6.18, 2.85, 37.54], [-0.56, 4.14, 36.74], [2.75, 1.88, 36.74], [-2.31, 8.19, 36.58], [8.16, 2.18, 36.58], [1.64, 4.18, 35.79], [0.17, 9.03, 35.79], [5.87, 1.54, 35.36], [0.8, 1.31, 35.36], [3.28, 2.15, 34.57], [-0.65, 3.54, 34.57], [8.08, 1.58, 34.41], [-1.78, 8.47, 34.41], [7.85, 5.14, 33.61], [1.34, 2.87, 33.61], [6.09, 9.19, 33.45], [6.75, 3.17, 33.45], [0.23, 5.18, 32.67], [2.03, 0.77, 32.66], [-2.08, 7.16, 32.23], [-0.61, 2.3, 32.23], [1.85, 3.14, 31.45], [7.8, 4.6, 31.4], [6.73, 2.59, 31.31], [0.1, 0.19, 31.32], [3.16, 1.5, 30.5], [-0.04, 3.9, 30.39], [7.95, 0.86, 30.37], [-1.18, 8.82, 30.38], [-1.13, 6.25, 29.46], [0.67, 1.78, 29.51], [6.34, 8.31, 29.22], [7.87, 3.24, 29.2], [0.6, 4.4, 27.85], [3.07, 0.95, 28.35], [-1.36, 8.31, 28.24], [8.59, 1.2, 28.32], [1.88, 2.53, 27.08], [-1.6, 4.65, 26.71], [6.69, 2.01, 27.17], [0.71, 0.47, 26.77], [4.13, 2.18, 26.76], [-0.57, 2.58, 26.65]], "largest_force_eV_per_A": 0.022}, "notes_on_the_results": {"warnings": ["The joined cell has rearranged, moving an atom of H in CaH₂ by 2.1 Å, and another search could end elsewhere."]}, "run_times": ["structure search with the learned potential PET-MAD and D3 (244 atoms): 693 s on 16 vCPUs (AMD EPYC).", "r²SCAN+rVV10 potentials and edges of a bulk crystal in our DFT code, 2 runs (12 to 40 atoms): 4 to 14 s each on 16 vCPUs (AMD EPYC).", "HSE06 band edges of a bulk crystal in our DFT code (40 atoms): 18 s on 60 vCPUs (AMD EPYC).", "HSE06 band edges of a bulk crystal in our DFT code (12 atoms): 5 s on 16 vCPUs (AMD EPYC).", "r²SCAN+rVV10 relaxation of a slab in our DFT code, 5 runs (100 to 244 atoms): 71 to 621 s each on 16 vCPUs (AMD EPYC).", "r²SCAN+rVV10 single point of a slab in our DFT code, 5 runs (100 to 244 atoms): 26 to 253 s each on 16 vCPUs (AMD EPYC, Intel Xeon)."]}